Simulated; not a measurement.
{"property": "ideal tensile strength", "host": "Y2O3", "host_structure": "bixbyite-type", "load": "tension along [1 1 0]", "series": ["Ideal strengths of bixbyite-type Y2O3", "The ideal strength of bixbyite-type crystals in tension along [1 1 0]"], "definition": "The crystal is stretched along [1 1 0], which is z, with its atoms and the other five stresses relaxed. The x axis is along [0 0 1]. The ideal strength is the first peak of the true stress against the engineering strain, along a path that keeps the cell's periodicity and the symmetry that the load leaves. It is an upper bound for a crystal with no defects, and real ones usually fail far below it.", "method": "r²SCAN, PBEsol and RPBE each relaxed the crystal and followed its own path, in VASP 6.6.1 (a patched build), in a cell of 40 atoms with 32 k-points and Gaussian smearing of 0.07 eV. All values are from plane waves to 600 eV and the PAW datasets Y_sv and O_GW_new. Stresses were corrected for the basis's Pulay stress. An optimiser of ours relaxed whatever the load's symmetry leaves free, until what was left should change the stress by about 1% or 0.02 GPa, though a point, even the peak, can be some 6% high where the crystal is about to give way. The highest point was then nudged, within that symmetry, and relaxed again more tightly. A fall of under 2% or 0.03 GPa isn't counted as a peak. The peak is the highest calculated point, so its strain can be off by half a step, and its stress can be about 2% low. HSE06 is a single point at r²SCAN's peak, on 4 k-points. Its stress is the slope of its energy along that path, with r²SCAN's change to the finer mesh added, so it only estimates its own peak. The runs had no spin. r²SCAN's path was tested near its highest stress, and further back if it was unstable there. The test took the phonons by finite displacements (Phonopy), at Γ alone, and long waves in every direction from the elastic constants under that stress. It misses instabilities at other wavevectors, and any that has healed by that strain. Wavevectors are in the conventional cell's reciprocal vectors. Gaps are those on the k-mesh. There is no spin–orbit coupling, zero-point motion or temperature.", "known_errors": "On the cases calculated so far, the main method missed its check against published measurements, most of them taken from abstracts or at second hand: the limit in tension should be at least the strength of the best whiskers, nanowires and sheets, and was 2.4 times that at the median of 31 axes. But it was over 10% below in 5, mostly fcc metals along [1 1 0], whose measurements are themselves doubtful. Over all, the order was right in 84% of the pairs whose measurements differ by over 30%. In a sample of cases, a finer k-mesh with less smearing moved most peaks by under 1%, but several metals' by up to 7%. Where a curve pauses, the mesh can also decide whether that pause counts as the first peak, and so change the value severalfold. Single points in a second code, our DFT code, on the same structures gave most peak stresses within 2%, and all over 1 GPa within 6%. Where PBEsol's peak was estimated in the same way as HSE06's, as a test, it missed that functional's own by 1% at the median, but by over 10% in a few cases.", "peak_stress_GPa": {"r2SCAN": 19.0, "PBEsol": 18.6, "RPBE": 14.7, "HSE06": 18.7}, "agreement": "The methods span 4.3 GPa, or 24% of their mean size.", "strain_at_the_peak_percent": {"r2SCAN": 17.5, "PBEsol": 17.5, "RPBE": 15.0}, "how_the_path_ends": {"r2SCAN, PBEsol and RPBE": "The stress passes through a smooth peak."}, "earlier_instability": "In r²SCAN no tested phonon or long wave is clearly unstable at a strain of 15.0%, where the stress is 99% of its highest.", "peak_stress_over_modulus_under_this_load_r2SCAN": 0.107, "unstrained_crystal": {"space_group": "Ia-3 (206)", "conventional_cell_to_which_the_indices_refer": {"r2SCAN": {"a_ang": 10.613}, "PBEsol": {"a_ang": 10.544}, "RPBE": {"a_ang": 10.743}}, "modulus_under_this_load_from_the_elastic_constants_r2SCAN_GPa": 178, "the_same_from_a_parabola_through_the_path's_first_three_points_r2SCAN_GPa": 181, "structure_r2SCAN": {"cell_ang": [[5.306, -7.504, 0.0], [5.306, 7.504, 0.0], [-5.306, 0.0, 7.504]], "atoms_ang": ["Y 2.653 0.000 3.752", "Y 2.653 -3.752 0.000", "Y -2.653 0.000 3.752", "Y 2.653 3.752 0.000", "Y 2.653 3.508 3.508", "Y 7.960 0.244 0.244", "Y 0.000 -1.632 5.384", "Y 0.000 5.384 5.873", "Y 4.961 -1.876 1.876", "Y 0.345 -5.628 5.628", "Y 2.653 -3.508 3.997", "Y -2.653 -0.244 7.260", "Y 5.306 1.632 2.120", "Y 5.306 -5.384 1.632", "Y 0.345 1.876 5.628", "Y 4.961 5.628 1.876", "O 4.032 1.794 4.071", "O 4.032 1.958 7.185", "O 6.581 -0.319 1.958", "O 6.581 -3.433 1.794", "O 1.610 -0.081 5.784", "O 3.696 -1.721 7.423", "O 1.610 3.834 5.473", "O 3.696 5.473 3.834", "O 4.147 -1.712 3.990", "O 6.466 -0.238 5.465", "O 1.159 -3.515 5.792", "O -1.159 -2.040 7.267", "O 1.274 -1.794 3.433", "O 1.274 -1.958 0.319", "O -1.274 0.319 5.546", "O -1.274 3.433 5.711", "O 3.696 0.081 1.721", "O 1.610 1.721 0.081", "O 3.696 -3.834 2.031", "O 1.610 -5.473 3.671", "O 1.159 1.712 3.515", "O -1.159 0.238 2.040", "O 4.147 3.515 1.712", "O 6.466 2.040 0.238"]}}, "path_r2SCAN": {"columns": ["strain_percent", "stress_GPa", "energy_meV_per_atom", "volume_change_percent", "strain_along_x_percent", "strain_along_y_percent", "the_Y–O_bond_that_stretches_most_ang", "gap_eV"], "rows": ["0.0 | 0.01 | 0.0 | 0.0 | 0.0 | 0.0 | 2.248 | 4.66", "1.0 | 1.77 | 0.8 | 0.4 | -0.4 | -0.2 | 2.262 | 4.64", "2.5 | 4.27 | 5.0 | 1.0 | -1.0 | -0.5 | 2.284 | 4.59", "5.0 | 8.16 | 19.2 | 1.9 | -2.1 | -0.9 | 2.324 | 4.49", "7.5 | 11.6 | 41.4 | 2.7 | -3.2 | -1.3 | 2.37 | 4.37", "10.0 | 14.6 | 70.4 | 3.6 | -4.3 | -1.6 | 2.427 | 4.25", "12.5 | 17.0 | 104.9 | 4.3 | -5.4 | -2.0 | 2.5 | 4.14", "15.0 | 18.8 | 143.2 | 5.1 | -6.5 | -2.3 | 2.593 | 4.03", "17.5 | 19.0 | 183.2 | 6.0 | -7.2 | -2.8 | 2.784 | 3.99", "20.0 | 18.3 | 222.4 | 6.9 | -7.8 | -3.4 | 2.999 | 3.96"]}, "tests_of_stability_r2SCAN": {"columns": ["strain_percent", "lowest_phonon", "stiffness_of_the_softest_long_wave_GPa"], "rows": ["15.0 | 1.78 THz at Γ | 21.0"]}, "path_PBEsol_strain_percent_and_stress_GPa": "0.0 0.0; 1.0 1.73; 2.5 4.19; 5.0 8.0; 7.5 11.4; 10.0 14.4; 12.5 16.8; 15.0 18.3; 17.5 18.6; 18.8 18.4; 20.0 17.9", "path_RPBE_strain_percent_and_stress_GPa": "0.0 0.0; 1.0 1.59; 2.5 3.84; 5.0 7.26; 7.5 10.2; 10.0 12.6; 12.5 14.4; 15.0 14.7; 16.2 14.5; 17.5 14.1", "at_the_highest_stress_r2SCAN": {"space_group": "C2/c (15)", "stresses_xx_yy_zz_yz_xz_xy_GPa_tension_positive": [0.0, 0.0, 19.0, 0.0, 0.0, 0.0], "bonds_in_the_cell_with_their_lengths_unstrained_and_here_ang": ["4 Y–O: 2.25 to 2.78", "4 Y–O: 2.34 to 2.73", "4 Y–O: 2.28 to 2.55", "4 Y–O: 2.25 to 2.48", "4 Y–O: 2.27 to 2.47", "4 Y–O: 2.34 to 2.49", "8 Y–O: 2.28 to 2.39", "12 more sets", "4 Y–O: 2.27 to 2.18", "4 Y–O: 2.34 to 2.24", "4 Y–O: 2.28 to 2.17"], "structure": {"cell_ang": [[4.922, -7.297, -0.057], [4.922, 7.297, 0.057], [-4.922, 0.0, 8.818]], "atoms_ang": ["Y 2.461 0.000 4.409", "Y 2.461 -3.648 -0.028", "Y -2.461 0.000 4.409", "Y 2.461 3.648 0.028", "Y 2.402 3.480 4.009", "Y 7.325 0.168 0.428", "Y -0.022 -1.614 6.265", "Y -0.022 5.263 6.990", "Y 4.481 -1.824 2.190", "Y 0.103 -5.473 6.571", "Y 2.520 -3.480 4.809", "Y -2.402 -0.168 8.390", "Y 4.945 1.614 2.553", "Y 4.945 -5.263 1.827", "Y 0.441 1.824 6.628", "Y 4.819 5.473 2.247", "O 3.738 1.826 4.724", "O 3.738 1.823 8.531", "O 6.121 -0.282 2.397", "O 6.121 -3.366 1.984", "O 1.651 -0.104 6.579", "O 3.387 -1.684 8.691", "O 1.651 3.753 6.676", "O 3.387 5.332 4.564", "O 4.042 -1.784 4.620", "O 5.964 -0.140 6.526", "O 1.042 -3.509 6.672", "O -0.880 -1.864 8.578", "O 1.184 -1.826 4.094", "O 1.184 -1.823 0.287", "O -1.199 0.282 6.421", "O -1.199 3.366 6.834", "O 3.271 0.104 2.239", "O 1.535 1.684 0.127", "O 3.271 -3.753 2.141", "O 1.535 -5.332 4.254", "O 0.880 1.784 4.198", "O -1.042 0.140 2.291", "O 3.881 3.509 2.146", "O 5.802 1.864 0.239"]}}, "gaps_there_on_HSE06's_mesh_eV": {"HSE06": 4.91, "r2SCAN": 3.99}, "run_times": ["r²SCAN relaxation of the crystal, in VASP (40 atoms): 1,573 s on 32 vCPUs (AMD EPYC).", "r²SCAN relaxations along the path, in VASP, 4 runs (40 atoms): 1,509 to 2,103 s each on 32 vCPUs (AMD EPYC).", "HSE06 single point at the peak, in VASP (40 atoms): 1,650 s on 32 vCPUs (AMD EPYC).", "r²SCAN single point at the peak, in VASP (40 atoms): 125 s on 32 vCPUs (AMD EPYC).", "r²SCAN phonons and stiffness of the unstrained crystal, in VASP (40 atoms): 10,218 s on 32 vCPUs (AMD EPYC).", "r²SCAN phonons and stiffness of the strained crystal, in VASP (40 atoms): 17,597 s on 32 vCPUs (Intel Xeon).", "PBEsol relaxation of the crystal, in VASP (40 atoms): 636 s on 32 vCPUs (AMD EPYC).", "PBEsol relaxations along the path, in VASP, 4 runs (40 atoms): 853 to 1,490 s each on 32 vCPUs (AMD EPYC, Intel Xeon).", "RPBE relaxation of the crystal, in VASP (40 atoms): 448 s on 32 vCPUs (Intel Xeon).", "RPBE relaxations along the path, in VASP, 4 runs (40 atoms): 1,002 to 1,398 s each on 32 vCPUs (AMD EPYC, Intel Xeon)."]}